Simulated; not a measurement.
{"formula": "Lu3Y13O24", "space_group": "P1", "property": "effective masses", "method": {"name": "r²SCAN without spin–orbit coupling or phonons, as the bare bands' conductivity masses, averaged over each edge's carriers at 300 K", "program": "The DFT code and BoltzTraP2 26.3.1", "known_error": "We have no test on bands as narrow as its holes', whose masses depend strongly on the functional, and whose real carriers often hop as small polarons, while in our tests the electrons' masses of 12 semiconductors were 8% off HSE06's."}, "notes": ["A carrier's mass is the harmonic mean over directions.", "The distance to the next band is the least at one k-point, among the states within 0.1 eV of the edge.", "r²SCAN puts lutetium's filled 4f level too high, so it may form the valence top here or mix into it, where a real crystal's doesn't.", "Coordinates of k are in the reciprocal axes of the conventional cell.", "The remaining notes are on the crystal's structure and ground state.", "The gap in r²SCAN is typically 20 to 30% too narrow, by our tests."], "caution": "Some of these results are doubtful; see the notes after them.", "values": {"electron_mass_mₑ": 0.55, "electron_masses_by_direction_mₑ": {"at 8° from the normal to the ab plane": 0.54, "at 14° from [110]": 0.55, "at 12° from [1−10]": 0.56}, "electron_density_of_states_mass_mₑ": 0.54, "effective_density_of_conduction_states_at_300_K_per_cm3": 9.8e+18, "conduction_bottom_at": "Γ", "distance_to_the_next_conduction_band_eV": 0.6, "hole_mass_mₑ": 7.8, "hole_masses_by_direction_mₑ": {"at 17° from [101]": 4.3, "at 19° from [10−1]": 9.7, "at 10° from the normal to the ac plane": 20}, "hole_density_of_states_mass_mₑ": 10, "effective_density_of_valence_states_at_300_K_per_cm3": 8e+20, "valence_top_at": "Γ", "distance_to_the_next_valence_band_eV": 0.0}, "structure": {"cell": {"a": 9.138, "b": 9.146, "c": 9.151, "alpha": 109.48, "beta": 109.45, "gamma": 109.39}, "sites": [["Lu", "1a", 0, 0, 0], ["Lu", "1a", 0.2162, 0.7524, 0.9674], ["Lu", "1a", 0.4993, 0.0006, 0.4986], ["Y", "1a", 0.034, 0.7849, 0.2489], ["Y", "1a", 0.2487, 0.0323, 0.7827], ["Y", "1a", 0.2493, 0.5347, 0.2819], ["Y", "1a", 0.2829, 0.25, 0.5318], ["Y", "1a", 0.4667, 0.7191, 0.7503], ["Y", "1a", 0.4977, 0.5006, 1], ["Y", "1a", 0.5308, 0.2813, 0.2499], ["Y", "1a", 0.7158, 0.7511, 0.4684], ["Y", "1a", 0.7488, 0.9673, 0.2167], ["Y", "1a", 0.7504, 0.4681, 0.7186], ["Y", "1a", 0.782, 0.2488, 0.0321], ["Y", "1a", 0.9657, 0.217, 0.7507], ["Y", "1a", 0.9999, 0.5011, 0.5013], ["O", "1a", 0.0143, 0.4729, 0.7453], ["O", "1a", 0.0328, 0.0441, 0.2682], ["O", "1a", 0.043, 0.2684, 0.0329], ["O", "1a", 0.2273, 0.2705, 0.759], ["O", "1a", 0.2287, 0.4592, 0.4893], ["O", "1a", 0.2372, 0.7711, 0.7308], ["O", "1a", 0.2637, 0.9887, 0.5319], ["O", "1a", 0.2674, 0.0299, 0.0428], ["O", "1a", 0.2748, 0.7661, 0.2277], ["O", "1a", 0.457, 0.49, 0.2292], ["O", "1a", 0.4644, 0.7407, 0.0108], ["O", "1a", 0.4899, 0.2258, 0.4579], ["O", "1a", 0.5082, 0.7764, 0.5423], ["O", "1a", 0.5301, 0.2606, 0.9893], ["O", "1a", 0.5421, 0.5119, 0.7725], ["O", "1a", 0.724, 0.2352, 0.7681], ["O", "1a", 0.7319, 0.9669, 0.957], ["O", "1a", 0.7358, 0.0117, 0.4679], ["O", "1a", 0.7612, 0.23, 0.272], ["O", "1a", 0.7702, 0.5421, 0.5111], ["O", "1a", 0.7705, 0.7296, 0.2394], ["O", "1a", 0.9587, 0.733, 0.967], ["O", "1a", 0.966, 0.957, 0.732], ["O", "1a", 0.9886, 0.5326, 0.2598]], "relaxed_in": "r²SCAN", "starting_structure": "a guess, made by putting other elements into another crystal's structure, and relaxing or resizing it with learned potentials"}, "ground_state": {"method": "r²SCAN", "program": "dft", "energy_above_hull_meV_per_atom": 2, "magnetic_order": "none"}, "notes_on_the_results": {"notes": ["With spin–orbit coupling the valence top is at a point near k = (0.13, 0.21, −0.13), so the holes' masses may differ from these."]}, "run_times": {"this_property": ["r²SCAN single point with band energies, 5 runs (40 atoms, 3×3×3 k-mesh): from 63 s (bands at 50 k-points) to 4.0 min (bands at 320 k-points) on 16 vCPUs (AMD EPYC), summing to 14 min.", "BoltzTraP2, band interpolation and Boltzmann transport (40 atoms, 15 bands, 584 irreducible k-points): 6 s on 4 vCPUs (AMD EPYC).", "Together these used 3.8 vCPU-hours."]}}